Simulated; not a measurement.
{"series": "Diffusion of F in place of O, with one O vacancy, at charge +3, along grain boundaries of HfO2 (monoclinic)", "what_changes": "the boundary", "about": "These values are gathered from the members' own records, and the series may have further members that aren't given here. A pair of members is compared in the methods that have both. The methods disagree on it if two put it in opposite orders, each by more than any stated margin, and it's otherwise too close to tell if one is within that margin. Signs are counted likewise. A percentage is null where the mean size is within the margin. Agreement between methods doesn't show that they're right.", "quantities": [{"quantity": "migration barrier in the easiest direction, in eV", "methods_and_checks": ["r²SCAN forms and saddles in the DFT code, from a learned potential's search, with the other methods as single points on those structures, scaled to their own lattices. They're at 0 K, with one defect in a small periodic cell. Each migration barrier counts from the lowest state in its own cell, so a boundary that binds the mover can have a higher one than the crystal and still carry more. A migration barrier leaves out the cost of forming the defect. A charged cell has no correction for its images. No antisites were sought. DD-PBE0 is a dielectric-dependent hybrid, whose share of exact exchange, 0.22, is one over r²SCAN's electronic permittivity of the host. This sort missed its lab check, of migration barriers in oxides. The mean error of r²SCAN was 2.69 eV for 6 measured activation energies, none in HfO₂ (75% of their size, with all of ours too low). Differences between movers in one oxide were off by 2.33 eV, or 166% of their measured size. A measured one can include the cost of forming the defect, which a migration barrier doesn't."], "members": [{"member": "(100) twin boundary", "r²SCAN": 1.2, "HSE06": 1.25, "DD-PBE0": 1.24, "PBEsol": 1.15}, {"member": "(110) twin boundary", "r²SCAN": 1.08, "HSE06": 1.12, "DD-PBE0": 1.11, "PBEsol": 1.09}, {"member": "(101) twin boundary", "r²SCAN": 1.24, "HSE06": 1.25, "DD-PBE0": 1.23, "PBEsol": 1.18}, {"member": "(011) twin boundary", "note": "For F in place of O, with one O vacancy, at the boundary: the two grains differ in potential, which draws its charge to one side, and which a real boundary's space charge would partly screen.", "r²SCAN": 2.52, "HSE06": 2.65, "DD-PBE0": 2.63, "PBEsol": 2.31}, {"member": "(-111) twin boundary", "note": "For F in place of O, with one O vacancy, at the boundary: the two grains differ in potential, which draws its charge to one side, and which a real boundary's space charge would partly screen.", "r²SCAN": 1.64, "HSE06": 1.68, "DD-PBE0": 1.67, "PBEsol": 1.58}], "agreement": {"margin": 0.05, "all methods": {"on_each_member's_sign": {"agree": 5, "disagree": 0}, "on_each_pair's_order": {"agree": 9, "disagree": 0, "too_close_to_tell": 1}}, "HSE06 against r²SCAN": {"on_each_member's_sign": {"agree": 5, "disagree": 0}, "on_each_pair's_order": {"agree": 9, "disagree": 0, "too_close_to_tell": 1}, "mean_difference": 0.054, "mean_absolute_difference_as_percent_of_the_mean_size": 3.5, "mean_absolute_difference_in_changes_between_members_as_percent_of_their_mean_size": 7.5}, "DD-PBE0 against r²SCAN": {"on_each_member's_sign": {"agree": 5, "disagree": 0}, "on_each_pair's_order": {"agree": 9, "disagree": 0, "too_close_to_tell": 1}, "mean_difference": 0.04, "mean_absolute_difference_as_percent_of_the_mean_size": 2.9, "mean_absolute_difference_in_changes_between_members_as_percent_of_their_mean_size": 7.5}, "PBEsol against r²SCAN": {"on_each_member's_sign": {"agree": 5, "disagree": 0}, "on_each_pair's_order": {"agree": 9, "disagree": 0, "too_close_to_tell": 1}, "mean_difference": -0.074, "mean_absolute_difference_as_percent_of_the_mean_size": 5.1, "mean_absolute_difference_in_changes_between_members_as_percent_of_their_mean_size": 13.6}}}, {"quantity": "migration barrier in the easiest direction less the perfect crystal's, in eV", "methods_and_checks": ["r²SCAN forms and saddles in the DFT code, from a learned potential's search, with the other methods as single points on those structures, scaled to their own lattices. They're at 0 K, with one defect in a small periodic cell. Each migration barrier counts from the lowest state in its own cell, so a boundary that binds the mover can have a higher one than the crystal and still carry more. A migration barrier leaves out the cost of forming the defect. A charged cell has no correction for its images. No antisites were sought. DD-PBE0 is a dielectric-dependent hybrid, whose share of exact exchange, 0.22, is one over r²SCAN's electronic permittivity of the host. This sort missed its lab check, of migration barriers in oxides. The mean error of r²SCAN was 2.69 eV for 6 measured activation energies, none in HfO₂ (75% of their size, with all of ours too low). Differences between movers in one oxide were off by 2.33 eV, or 166% of their measured size. A measured one can include the cost of forming the defect, which a migration barrier doesn't."], "members": [{"member": "(100) twin boundary", "r²SCAN": 0.21, "HSE06": 0.22, "DD-PBE0": 0.21, "PBEsol": 0.2}, {"member": "(110) twin boundary", "r²SCAN": 0.08, "HSE06": 0.08, "DD-PBE0": 0.08, "PBEsol": 0.14}, {"member": "(101) twin boundary", "r²SCAN": 0.25, "HSE06": 0.21, "DD-PBE0": 0.21, "PBEsol": 0.23}, {"member": "(011) twin boundary", "note": "For F in place of O, with one O vacancy, at the boundary: the two grains differ in potential, which draws its charge to one side, and which a real boundary's space charge would partly screen.", "r²SCAN": 1.52, "HSE06": 1.62, "DD-PBE0": 1.6, "PBEsol": 1.36}, {"member": "(-111) twin boundary", "note": "For F in place of O, with one O vacancy, at the boundary: the two grains differ in potential, which draws its charge to one side, and which a real boundary's space charge would partly screen.", "r²SCAN": 0.64, "HSE06": 0.65, "DD-PBE0": 0.64, "PBEsol": 0.63}], "agreement": {"margin": 0.05, "all methods": {"on_each_member's_sign": {"agree": 5, "disagree": 0}, "on_each_pair's_order": {"agree": 9, "disagree": 0, "too_close_to_tell": 1}}, "HSE06 against r²SCAN": {"on_each_member's_sign": {"agree": 5, "disagree": 0}, "on_each_pair's_order": {"agree": 9, "disagree": 0, "too_close_to_tell": 1}, "mean_difference": 0.016, "mean_absolute_difference_as_percent_of_the_mean_size": 5.9, "mean_absolute_difference_in_changes_between_members_as_percent_of_their_mean_size": 8.8}, "DD-PBE0 against r²SCAN": {"on_each_member's_sign": {"agree": 5, "disagree": 0}, "on_each_pair's_order": {"agree": 9, "disagree": 0, "too_close_to_tell": 1}, "mean_difference": 0.008, "mean_absolute_difference_as_percent_of_the_mean_size": 4.4, "mean_absolute_difference_in_changes_between_members_as_percent_of_their_mean_size": 7.3}, "PBEsol against r²SCAN": {"on_each_member's_sign": {"agree": 5, "disagree": 0}, "on_each_pair's_order": {"agree": 9, "disagree": 0, "too_close_to_tell": 1}, "mean_difference": -0.028, "mean_absolute_difference_as_percent_of_the_mean_size": 9.6, "mean_absolute_difference_in_changes_between_members_as_percent_of_their_mean_size": 13.6}}}]}